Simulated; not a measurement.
{"material": "P6₃mc BeO(11-20) on F-43m InSb(110)", "family": "junctions of semiconductors and insulators", "design": {"substrate": "InSb", "film": "BeO", "fit": 1}, "method": "One abrupt interface between two stoichiometric slabs in vacuum, at 0 K, with the film strained to the substrate. Indices are on the axes of each space group's standard setting. Each crystal was relaxed beforehand in r²SCAN+rVV10 in VASP. The learned potential PET-MAD ranked its faces and endings, and with D3 chose the arrangement, and but for magnetic metals and some other magnets set the film's thinning and inner displacements and each slab's far face, which DFT holds as they are. r²SCAN+rVV10 in our DFT code (PAW, 480 eV, dipole correction) relaxed up to 6 Å on each side of the interface, and the same atoms of each slab alone, for up to three pairs of endings. The values are those of the pair with the highest work of separation less the cost of its two cuts, which is the potential's less what the bare slabs gain in DFT. Band edges are those of the unstrained bulk crystals in HSE06, plus any spin–orbit shift from r²SCAN in VASP, lined up by the atoms' potentials in each slab's middle, and followed to the interface along any field there.", "check_against_measurements": {"summary": "The valence offsets were compared with published measurements on 103 pairs, whatever face was measured, and the conduction offsets on 40, many of them derived from measured gaps. They were 0.91 and 0.93 eV off (root mean square). Half of the valence offsets were within 0.38 eV, but 19 missed by over 1 eV, and the worst by 3.9 eV. Sorted afterwards, those with a face that is said to be made neutral by a partly filled plane, or with a warning of a field, did no better than predicting no change, and those with a gap of over 6 eV were about 1.2 eV off. The work and the dipole are unchecked. About a fifth of the library was added after this comparison: most of its magnets, ordered alloys and semimetals, every crystal of over 24 atoms, and those with Pr, Nd or a noble gas.", "properties": {"valence offset": {"bar": "missed, with a mean error in a change of 0.92 eV, against a bar of 0.35 and 1.76 for predicting no change", "least_change_taken_as_resolved": "0.95 eV"}, "conduction offset": {"bar": "missed, with a mean error in a change of 0.70 eV, against a bar of 0.35 and 1.42 for predicting no change", "least_change_taken_as_resolved": "0.95 eV"}}}, "known_limit": "Our DFT code often warns that a k-mesh, which is shifted off Γ, lacks the crystal's symmetry. For 107 bulk crystals with that warning, the HSE06 gaps were within 0.1 eV of VASP's. Its effect on the slabs is untested.", "warnings": ["Nothing tests how far the two crystals would react in time, or whether this interface could be grown. Other faces, endings or oxygen contents can give very different values."], "caution": "Some of these results are doubtful; see the notes after them.", "substrate": {"formula": "InSb", "space_group": "F-43m", "lattice_lengths_A": [6.528, 6.528, 6.528], "face": "(110)", "cells_in_the_ending": 1, "outer_planes_before_relaxing": "InSb, InSb at 2.3 Å", "on_the_relaxed_bare_face": "each element's outermost atom lies at a depth of 0.0 Å for Sb and 0.8 Å for In", "hse06_gap_eV": 0.09, "r2scan_rvv10_gap_without_spin_orbit_coupling_eV": 0.09, "spin_orbit_coupling_included": true, "bare_ionisation_energy_eV": 4.59, "bare_electron_affinity_eV": 4.51}, "film": {"formula": "BeO", "space_group": "P6_3mc", "lattice_lengths_A": [2.689, 2.689, 4.366], "face": "(11-20)", "cells_in_the_ending": 1, "outer_planes_before_relaxing": "Be₂O₂, Be₂O₂ at 1.3 Å, Be₂O₂ at 2.7 Å", "on_the_relaxed_bare_face": "each element's outermost atom lies at a depth of 0.0 Å for O and 0.2 Å for Be", "note": "The lattice lengths are the unstrained crystal's, and the bare levels the strained film's.", "hse06_gap_eV": 9.59, "r2scan_rvv10_gap_without_spin_orbit_coupling_eV": 8.51, "spin_orbit_coupling_included": false, "bare_ionisation_energy_eV": 8.53, "bare_electron_affinity_eV": -1.07}, "fit": "3 cells of BeO(11-20) on 2 of InSb(110), with [1-100] along [1-10], in 60.3 Å² and 184 atoms; the film is strained by −0.3% and −0.9% in the plane and +0.4% along its normal", "values": {"valence_offset_eV": -4.01, "conduction_offset_eV": 5.49, "work_of_separation_J_per_m2": 0.24, "shortest_distance_across_A": 3.12, "interface_dipole_eV": -0.08, "alignment": "straddling (type I), with the lower conduction edge in InSb and the higher valence edge in InSb"}, "standard_errors": {}, "definitions": {"valence_offset_eV": "The film's valence edge less the substrate's.", "conduction_offset_eV": "The film's conduction edge less the substrate's.", "work_of_separation_J_per_m2": "The energy to part the interface into two relaxed slabs, with the film still strained.", "shortest_distance_across_A": "The shortest distance between an atom of the substrate and one of the film.", "interface_dipole_eV": "How far joining raises the film's levels against the substrate's, from where a common vacuum level puts them."}, "search": ["the learned potential PET-MAD, with D3's dispersion, relaxed 32 placings, and has a work of separation of 0.26 J/m² for this one", "InSb ends, before relaxing and in one cell of its face, in InSb, InSb at 2.3 Å", "BeO ends, before relaxing and in one cell of its face, in Be₂O₂, Be₂O₂ at 1.3 Å, Be₂O₂ at 2.7 Å"], "other_endings": [], "bonding": "shortest distance across 3.12 Å (O–Sb, the film's atom first); contacts within 1.17 times their covalent radii and 0.7 Å of both atoms' shortest: none", "structure": {"cell_A": [[4.616, 0.0, 0.0], [0.0, 13.055, 0.0], [0.0, 0.0, 51.84]], "symbols": "In Sb In Sb In Sb In Sb In Sb In Sb In Sb In Sb In Sb In Sb In Sb In Sb In Sb In Sb In Sb In Sb In Sb In Sb In Sb In Sb Be Be O O Be Be O O Be Be O O Be Be O O Be Be O O Be Be O O Be Be O O Be Be O O Be Be O O Be Be O O Be Be O O Be Be O O Be Be O O Be Be O O Be Be O O Be Be O O Be Be O O Be Be O O Be Be O O Be Be O O Be Be O O Be Be O O Be Be O O Be Be O O Be Be O O Be Be O O Be Be O O Be Be O O Be Be O O Be Be O O Be Be O O Be Be O O Be Be O O Be Be O O Be Be O O Be Be O O", "substrate_atoms": 40, "positions_from_the_learned_potential_A": [[2.3, 3.73, 7.45], [0.0, 5.1, 6.64], [0.01, 13.0, 9.14], [2.31, 1.58, 9.23], [2.31, 3.26, 11.51], [0.0, 4.9, 11.51], [0.0, 0.0, 13.81], [2.31, 1.63, 13.81], [2.31, 3.26, 16.12], [0.0, 4.9, 16.12], [0.0, 0.0, 18.43], [2.31, 1.63, 18.43], [2.31, 3.26, 20.74], [0.0, 4.9, 20.74], [0.0, 0.0, 23.05], [2.31, 1.63, 23.05], [2.31, 3.2, 25.42], [4.61, 4.84, 25.3], [0.09, 0.44, 27.15], [2.42, 1.84, 27.88], [2.3, 10.26, 7.45], [0.0, 11.63, 6.64], [0.01, 6.47, 9.14], [2.31, 8.11, 9.23], [2.31, 9.79, 11.51], [0.0, 11.42, 11.51], [0.0, 6.53, 13.81], [2.31, 8.16, 13.81], [2.31, 9.79, 16.12], [0.0, 11.42, 16.12], [0.0, 6.53, 18.43], [2.31, 8.16, 18.43], [2.31, 9.79, 20.74], [0.0, 11.42, 20.74], [0.0, 6.53, 23.05], [2.31, 8.16, 23.05], [2.3, 9.72, 25.44], [0.01, 11.37, 25.31], [4.52, 6.96, 27.15], [2.2, 8.35, 27.89], [3.02, 9.19, 45.02], [1.81, 11.36, 45.02], [3.17, 10.69, 45.2], [1.66, 12.86, 45.2], [0.86, 9.08, 43.93], [3.97, 11.25, 43.93], [0.88, 10.72, 43.89], [3.94, 12.9, 43.89], [3.18, 9.08, 42.52], [1.65, 11.26, 42.52], [3.19, 10.72, 42.53], [1.63, 12.9, 42.53], [0.88, 9.08, 41.19], [3.95, 11.26, 41.19], [0.88, 10.72, 41.19], [3.95, 12.9, 41.19], [3.18, 9.08, 39.84], [1.65, 11.26, 39.84], [3.19, 10.72, 39.84], [1.64, 12.9, 39.84], [0.88, 9.08, 38.49], [3.95, 11.26, 38.49], [0.88, 10.72, 38.49], [3.95, 12.9, 38.49], [3.18, 9.08, 37.14], [1.65, 11.26, 37.14], [3.19, 10.72, 37.14], [1.64, 12.9, 37.14], [0.88, 9.08, 35.79], [3.95, 11.26, 35.79], [0.88, 10.72, 35.79], [3.95, 12.9, 35.79], [3.19, 9.08, 34.45], [1.64, 11.25, 34.45], [3.19, 10.72, 34.45], [1.64, 12.9, 34.45], [0.88, 9.08, 33.12], [3.96, 11.26, 33.13], [0.89, 10.72, 33.1], [3.94, 12.9, 33.1], [3.19, 9.08, 31.73], [1.66, 11.25, 31.72], [3.19, 10.72, 31.75], [1.63, 12.89, 31.75], [0.77, 9.18, 30.58], [4.12, 11.35, 30.64], [0.87, 10.7, 30.43], [3.96, 12.85, 30.42], [3.02, 4.84, 45.02], [1.81, 7.01, 45.02], [3.17, 6.34, 45.2], [1.66, 8.51, 45.2], [0.86, 4.72, 43.93], [3.97, 6.9, 43.93], [0.88, 6.37, 43.89], [3.94, 8.54, 43.89], [3.18, 4.73, 42.52], [1.65, 6.91, 42.52], [3.19, 6.37, 42.53], [1.63, 8.55, 42.53], [0.88, 4.73, 41.19], [3.95, 6.9, 41.19], [0.88, 6.37, 41.19], [3.95, 8.55, 41.19], [3.18, 4.73, 39.84], [1.65, 6.9, 39.84], [3.19, 6.37, 39.84], [1.64, 8.55, 39.84], [0.88, 4.73, 38.49], [3.95, 6.9, 38.49], [0.88, 6.37, 38.49], [3.95, 8.55, 38.49], [3.18, 4.73, 37.14], [1.65, 6.9, 37.14], [3.19, 6.37, 37.14], [1.64, 8.55, 37.14], [0.88, 4.73, 35.79], [3.95, 6.9, 35.79], [0.88, 6.37, 35.79], [3.95, 8.55, 35.79], [3.18, 4.73, 34.45], [1.65, 6.91, 34.45], [3.19, 6.37, 34.45], [1.64, 8.54, 34.45], [0.87, 4.73, 33.13], [3.96, 6.91, 33.14], [0.88, 6.37, 33.1], [3.95, 8.55, 33.11], [3.16, 4.72, 31.72], [1.67, 6.9, 31.72], [3.19, 6.37, 31.75], [1.66, 8.54, 31.74], [0.7, 4.83, 30.64], [4.13, 7.01, 30.67], [0.86, 6.33, 30.43], [4.0, 8.51, 30.46], [3.02, 0.48, 45.02], [1.81, 2.66, 45.02], [3.17, 1.98, 45.2], [1.66, 4.16, 45.2], [0.86, 0.37, 43.93], [3.97, 2.55, 43.93], [0.88, 2.02, 43.89], [3.94, 4.19, 43.89], [3.18, 0.38, 42.52], [1.65, 2.56, 42.52], [3.19, 2.02, 42.53], [1.63, 4.2, 42.53], [0.88, 0.38, 41.19], [3.95, 2.55, 41.19], [0.88, 2.02, 41.19], [3.95, 4.2, 41.19], [3.18, 0.38, 39.84], [1.65, 2.55, 39.84], [3.19, 2.02, 39.84], [1.64, 4.2, 39.84], [0.88, 0.38, 38.49], [3.95, 2.55, 38.49], [0.88, 2.02, 38.49], [3.95, 4.2, 38.49], [3.18, 0.38, 37.14], [1.65, 2.55, 37.14], [3.19, 2.02, 37.14], [1.64, 4.2, 37.14], [0.88, 0.38, 35.79], [3.95, 2.55, 35.79], [0.88, 2.02, 35.79], [3.95, 4.2, 35.79], [3.18, 0.38, 34.45], [1.64, 2.55, 34.46], [3.18, 2.02, 34.45], [1.64, 4.19, 34.45], [0.87, 0.38, 33.14], [3.95, 2.56, 33.13], [0.87, 2.02, 33.11], [3.94, 4.2, 33.1], [3.16, 0.37, 31.72], [1.64, 2.55, 31.74], [3.16, 2.01, 31.75], [1.63, 4.19, 31.75], [0.69, 0.48, 30.67], [4.07, 2.66, 30.61], [0.82, 1.98, 30.47], [3.96, 4.17, 30.44]], "relaxed_positions_A": [[2.3, 3.73, 7.45], [0.0, 5.1, 6.64], [0.01, 13.0, 9.14], [2.31, 1.58, 9.23], [2.31, 3.26, 11.51], [0.0, 4.9, 11.51], [0.0, 0.0, 13.81], [2.31, 1.63, 13.81], [2.31, 3.26, 16.12], [0.0, 4.9, 16.12], [0.0, 0.0, 18.43], [2.31, 1.63, 18.43], [2.31, 3.26, 20.74], [0.0, 4.9, 20.74], [0.0, 0.0, 23.05], [2.31, 1.63, 23.05], [2.33, 3.2, 25.41], [4.62, 4.83, 25.31], [0.15, 0.43, 27.13], [2.48, 1.84, 27.89], [2.3, 10.26, 7.45], [0.0, 11.63, 6.64], [0.01, 6.47, 9.14], [2.31, 8.11, 9.23], [2.31, 9.79, 11.51], [0.0, 11.42, 11.51], [0.0, 6.53, 13.81], [2.31, 8.16, 13.81], [2.31, 9.79, 16.12], [0.0, 11.42, 16.12], [0.0, 6.53, 18.43], [2.31, 8.16, 18.43], [2.31, 9.79, 20.74], [0.0, 11.42, 20.74], [0.0, 6.53, 23.05], [2.31, 8.16, 23.05], [2.32, 9.72, 25.42], [0.02, 11.36, 25.32], [4.51, 6.95, 27.13], [2.19, 8.35, 27.89], [3.01, 9.2, 45.07], [1.8, 11.37, 45.07], [3.16, 10.7, 45.26], [1.65, 12.87, 45.25], [0.85, 9.08, 43.98], [3.96, 11.26, 43.98], [0.87, 10.73, 43.95], [3.93, 12.9, 43.95], [3.17, 9.09, 42.57], [1.64, 11.27, 42.57], [3.18, 10.73, 42.59], [1.62, 12.91, 42.59], [0.87, 9.09, 41.25], [3.94, 11.26, 41.25], [0.87, 10.73, 41.25], [3.94, 12.91, 41.25], [3.17, 9.09, 39.9], [1.63, 11.26, 39.9], [3.18, 10.73, 39.9], [1.63, 12.91, 39.9], [0.87, 9.09, 38.55], [3.94, 11.26, 38.55], [0.87, 10.73, 38.55], [3.94, 12.91, 38.55], [3.17, 9.09, 37.2], [1.63, 11.26, 37.2], [3.18, 10.73, 37.2], [1.63, 12.91, 37.2], [0.87, 9.09, 35.84], [3.94, 11.26, 35.85], [0.87, 10.73, 35.84], [3.94, 12.91, 35.84], [3.18, 9.09, 34.5], [1.63, 11.26, 34.49], [3.18, 10.73, 34.5], [1.63, 12.91, 34.5], [0.87, 9.09, 33.15], [3.95, 11.26, 33.16], [0.88, 10.73, 33.15], [3.93, 12.91, 33.14], [3.18, 9.09, 31.76], [1.65, 11.26, 31.75], [3.19, 10.73, 31.79], [1.62, 12.9, 31.79], [0.77, 9.19, 30.6], [4.1, 11.36, 30.66], [0.86, 10.71, 30.47], [3.96, 12.86, 30.46], [3.01, 4.84, 45.07], [1.8, 7.02, 45.07], [3.16, 6.34, 45.26], [1.65, 8.52, 45.25], [0.85, 4.73, 43.98], [3.96, 6.91, 43.98], [0.87, 6.38, 43.95], [3.93, 8.55, 43.95], [3.17, 4.74, 42.57], [1.64, 6.92, 42.57], [3.18, 6.38, 42.59], [1.62, 8.56, 42.59], [0.87, 4.74, 41.25], [3.94, 6.91, 41.25], [0.87, 6.38, 41.25], [3.94, 8.56, 41.25], [3.17, 4.74, 39.9], [1.63, 6.91, 39.9], [3.18, 6.38, 39.9], [1.63, 8.56, 39.9], [0.87, 4.74, 38.55], [3.94, 6.91, 38.55], [0.87, 6.38, 38.55], [3.94, 8.56, 38.55], [3.17, 4.74, 37.2], [1.63, 6.91, 37.2], [3.18, 6.38, 37.2], [1.63, 8.56, 37.2], [0.87, 4.74, 35.84], [3.94, 6.91, 35.85], [0.87, 6.38, 35.84], [3.94, 8.56, 35.84], [3.17, 4.73, 34.49], [1.63, 6.91, 34.49], [3.18, 6.38, 34.5], [1.63, 8.56, 34.5], [0.86, 4.74, 33.17], [3.95, 6.91, 33.17], [0.88, 6.38, 33.14], [3.94, 8.56, 33.16], [3.15, 4.73, 31.75], [1.66, 6.91, 31.75], [3.18, 6.38, 31.79], [1.65, 8.55, 31.78], [0.7, 4.83, 30.66], [4.11, 7.02, 30.68], [0.85, 6.33, 30.47], [4.0, 8.52, 30.51], [3.01, 0.49, 45.07], [1.8, 2.67, 45.07], [3.16, 1.99, 45.26], [1.65, 4.17, 45.25], [0.85, 0.38, 43.98], [3.96, 2.56, 43.98], [0.87, 2.02, 43.95], [3.93, 4.2, 43.95], [3.17, 0.39, 42.57], [1.64, 2.56, 42.57], [3.18, 2.03, 42.59], [1.62, 4.2, 42.59], [0.87, 0.38, 41.25], [3.94, 2.56, 41.25], [0.87, 2.03, 41.25], [3.94, 4.2, 41.25], [3.17, 0.38, 39.9], [1.63, 2.56, 39.9], [3.18, 2.03, 39.9], [1.63, 4.2, 39.9], [0.87, 0.38, 38.55], [3.94, 2.56, 38.55], [0.87, 2.03, 38.55], [3.94, 4.2, 38.55], [3.17, 0.38, 37.2], [1.63, 2.56, 37.2], [3.18, 2.03, 37.2], [1.63, 4.2, 37.2], [0.87, 0.38, 35.84], [3.94, 2.56, 35.85], [0.87, 2.03, 35.84], [3.94, 4.2, 35.84], [3.17, 0.38, 34.49], [1.63, 2.56, 34.5], [3.17, 2.03, 34.5], [1.63, 4.2, 34.5], [0.86, 0.39, 33.17], [3.93, 2.56, 33.16], [0.86, 2.03, 33.16], [3.93, 4.2, 33.15], [3.15, 0.38, 31.75], [1.62, 2.56, 31.76], [3.15, 2.03, 31.78], [1.62, 4.2, 31.79], [0.69, 0.49, 30.68], [4.04, 2.67, 30.61], [0.8, 1.99, 30.52], [3.95, 4.18, 30.47]], "largest_force_eV_per_A": 0.067}, "notes_on_the_results": {"warnings": ["r²SCAN inverts InSb's bands, at least with spin–orbit coupling, so its shifts are those of its p and s levels at Γ, which were told apart once beforehand. Its edges are less sure for that."]}, "run_times": ["structure search with the learned potential PET-MAD and D3 (184 atoms): 430 s on 16 vCPUs (AMD EPYC).", "r²SCAN+rVV10 potentials and edges of a bulk crystal in our DFT code, 2 runs (2 to 4 atoms): 3 to 5 s each on 16 vCPUs (AMD EPYC).", "HSE06 band edges of a bulk crystal in our DFT code, 2 runs (2 to 4 atoms): 4 to 6 s each on 16 vCPUs (AMD EPYC).", "r²SCAN+rVV10 relaxation of a slab in our DFT code, 3 runs (40 to 184 atoms): 46 to 571 s each on 16 vCPUs (AMD EPYC).", "r²SCAN+rVV10 single point of a slab in our DFT code, 3 runs (40 to 184 atoms): 37 to 157 s each on 16 vCPUs (AMD EPYC, Intel Xeon)."]}